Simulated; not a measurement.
{"formula": "RaPb3F8", "space_group": "I4/mmm", "property": "orbital make-up of the electronic states", "method": {"name": "r²SCAN, with Löwdin's projections of the states", "program": "our DFT code", "known_error": "In our tests on 61 crystals, our DFT code and VASP agreed within 0.05 eV on a centre and 1 point on a share nine times in ten, but another choice of orbitals often changes a share by 10 to 60% of itself, and typically moves a centre by 0.1 eV, or by 0.3 for an early metal's d and 0.7 for a metal's p."}, "notes": ["Our DFT code projects the states on free atoms' orbitals, made orthogonal by Löwdin's method, and our own script averages over energy, so counts and shares are approximate.", "A shell's centre is the mean energy of the middle 80% of its filled states, over all its element's atoms, and its marks are the means around their 10% and 90% points. Its count includes its share of the bonds, so a formally empty shell has one too.", "What a shell has below the lowest energy that is counted, as in the 2s bands of N, O and F, is left out, so its count can be short.", "Energies are from the valence-band top, and states are counted down to −12 eV, or −17 for Pb 6s. A shell may have gaps between its marks, so its centre is a mean and needn't be a level. Weight in a distant band can pull a mark far out, and the centre too.", "The shares of the highest filled and the lowest empty state are means over any states that are degenerate with them. Those within 0.3 eV can differ, since a flatter band nearby can outweigh that state.", "The rest of the states lies in shells that aren't named, such as most elements' outer s, or in no orbital, as between the atoms. Most metals' empty p shells aren't projected on, so their neighbours' counts and shares take in part of that weight.", "The empty d shell of Ra is projected on for the shares, and not for the counts.", "The d shell of Ra is wide enough to take in part of the neighbours' states, so its weight in the filled states can be too high.", "These states are calculated without spin–orbit coupling, which would split Pb 6p.", "The remaining notes are on the crystal's structure and ground state.", "Nearly all the compounds of Ra from which the hull is built are copies of like elements' compounds, so a missing competing phase is likelier than usual.", "Without spin–orbit coupling, the gap in r²SCAN of a halide of Tl or Pb is typically about 10% too narrow.", "With spin–orbit coupling a gap in r²SCAN is usually too narrow, so it needn't be nearer the real one than the gap without."], "values": {"filled_shells": {"Pb 6s": {"electrons_per_atom": 1.9, "centre_eV": -4.36, "lower_mark_eV": -6.3, "upper_mark_eV": -0.1}, "Pb 6p": {"electrons_per_atom": 0.7, "centre_eV": -3.05, "lower_mark_eV": -3.5, "upper_mark_eV": -2.3}, "F 2p": {"electrons_per_atom": 5.7, "centre_eV": -2.28, "lower_mark_eV": -3.8, "upper_mark_eV": -1.1}}, "shares_within_0.3_eV_of_the_valence_band_top_percent": {"F 2p": 64, "Pb 6s": 34, "Ra 6d": 1, "the rest": 1}, "shares_within_0.3_eV_of_the_conduction_band_bottom_percent": {"Pb 6p": 68, "F 2p": 6, "Ra 6d": 4, "Pb 6s": 3, "the rest": 19}, "shares_of_the_highest_filled_state_percent": {"F 2p": 62, "Pb 6s": 37, "the rest": 1}, "shares_of_the_lowest_empty_state_percent": {"Pb 6p": 67, "Ra 6d": 7, "Pb 6s": 7, "F 2p": 1, "the rest": 19}}, "structure": {"cell": {"a": 6.042, "c": 12.045}, "sites": [["Ra", "2a", 0, 0, 0], ["Pb", "2b", 0, 0, 0.5], ["Pb", "4d", 0, 0.5, 0.25], ["F", "16m", 0.2398, 0.2398, 0.3704]], "relaxed_in": "r²SCAN", "starting_structure": "a guess, made by putting other elements into another crystal's structure, with its cell estimated from like compounds, by learned potentials and a fit to DFT's volumes"}, "ground_state": {"method": "r²SCAN", "program": "our DFT code", "energy_above_hull_meV_per_atom": 12, "magnetic_order": "none"}, "run_times": {"this_property": ["Our DFT code, r²SCAN single point with density of states, 2 runs (12 atoms, 5×5×5 k-mesh, 10×10×10 k-mesh for the density of states): 16 to 17 s each on 16 vCPUs (Intel Xeon).", "Of these, the runs added for the analysis of the shells (methods run: r²SCAN) used 4.3 vCPU-minutes.", "Of these, the runs added for the analysis of the band edges (methods run: r²SCAN) used 4.5 vCPU-minutes.", "A calculation may also rest on runs that weren't added for it."]}}